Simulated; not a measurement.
{"series": "Ordered monolayers: R = 1H,1H,2H,2H-perfluorodecyl; bare Rh(111); 2.30 molecules per nm²", "what_changes": "the head", "about": "These values are gathered from the members' own records, and the series may have further members that aren't given here. A pair of members is compared in the methods that have both. The methods disagree on it if two put it in opposite orders, each by more than any stated margin, and it's otherwise too close to tell if one is within that margin. Signs are counted likewise. A percentage is null where the mean size is within the margin. Agreement between methods doesn't show that they're right.", "quantities": [{"quantity": "the energy of the equation, per molecule, in eV", "members": [{"member": "R–COOH → RCOO* + ½ H₂", "rev-vdW-DF2": -1.36, "r²SCAN+rVV10": -1.69, "optB88-vdW": -1.84, "BEEF-vdW": -1.24}, {"member": "R–C≡CH → RCC* + ½ H₂", "rev-vdW-DF2": -2.67, "r²SCAN+rVV10": -3.1, "optB88-vdW": -2.91, "BEEF-vdW": -2.2}, {"member": "R–NH₂ → RNH₂*", "rev-vdW-DF2": -1.9, "r²SCAN+rVV10": -2.28, "optB88-vdW": -2.36, "BEEF-vdW": -1.59}, {"member": "R–OH → RO* + ½ H₂", "rev-vdW-DF2": -0.87, "r²SCAN+rVV10": -1.18, "optB88-vdW": -1.31, "BEEF-vdW": -0.67}, {"member": "R–PO(OH)₂ → RPO₃* + H₂", "rev-vdW-DF2": -1.38, "r²SCAN+rVV10": -1.76, "optB88-vdW": -1.89, "BEEF-vdW": -1.14}, {"member": "R–PO(OH)₂ → RPO₃H* + ½ H₂", "rev-vdW-DF2": -1.73, "r²SCAN+rVV10": -2.17, "optB88-vdW": -2.24, "BEEF-vdW": -1.41}, {"member": "R–SH → RS* + ½ H₂", "rev-vdW-DF2": -2.57, "r²SCAN+rVV10": -2.98, "optB88-vdW": -2.96, "BEEF-vdW": -2.23}, {"member": "R–SO₃H → RSO₃* + ½ H₂", "rev-vdW-DF2": -1.66, "r²SCAN+rVV10": -2.15, "optB88-vdW": -2.12, "BEEF-vdW": -1.41}], "agreement": {"margin": 0.1, "r²SCAN+rVV10 against rev-vdW-DF2": {"on_each_member's_sign": {"agree": 8, "disagree": 0}, "on_each_pair's_order": {"agree": 25, "disagree": 0, "too_close_to_tell": 3}, "mean_difference": -0.396, "mean_absolute_difference_as_percent_of_the_mean_size": 22.4, "mean_absolute_difference_in_changes_between_members_as_percent_of_their_mean_size": 9.8}, "optB88-vdW against rev-vdW-DF2": {"on_each_member's_sign": {"agree": 8, "disagree": 0}, "on_each_pair's_order": {"agree": 25, "disagree": 0, "too_close_to_tell": 3}, "mean_difference": -0.436, "mean_absolute_difference_as_percent_of_the_mean_size": 24.7, "mean_absolute_difference_in_changes_between_members_as_percent_of_their_mean_size": 12.9}, "BEEF-vdW against rev-vdW-DF2": {"on_each_member's_sign": {"agree": 8, "disagree": 0}, "on_each_pair's_order": {"agree": 25, "disagree": 0, "too_close_to_tell": 3}, "mean_difference": 0.281, "mean_absolute_difference_as_percent_of_the_mean_size": 15.9, "mean_absolute_difference_in_changes_between_members_as_percent_of_their_mean_size": 17.0}}}, {"quantity": "the change of work function, in eV"}]}